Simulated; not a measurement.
{"material": "Pnma Cr₃C₂(001) on F-43m InSb(110)", "family": "metals on semiconductors and insulators", "design": {"substrate": "InSb", "film": "Cr3C2", "fit": 1}, "method": "One abrupt interface between two stoichiometric slabs in vacuum, at 0 K, with the film strained to the substrate. Indices are on the axes of each space group's standard setting. Each crystal was relaxed beforehand in r²SCAN+rVV10 in VASP. The learned potential PET-MAD ranked its faces and endings, and with D3 chose the arrangement, and but for magnetic metals and some other magnets set the film's thinning and inner displacements and each slab's far face, which DFT holds as they are. r²SCAN+rVV10 in our DFT code (PAW, 480 eV, dipole correction) relaxed up to 6 Å on each side of the interface, and the same atoms of each slab alone, for up to three pairs of endings. The values are those of the pair with the highest work of separation less the cost of its two cuts, which is the potential's less what the bare slabs gain in DFT. Band edges are those of the unstrained bulk crystals in HSE06, plus any spin–orbit shift from r²SCAN in VASP, lined up by the atoms' potentials in each slab's middle, and followed to the interface along any field there.", "check_against_measurements": {"summary": "The barriers were compared with published measurements on 249 pairs, whatever face was measured and with a pair's two barriers related by its measured gap, and were 0.45 eV off for electrons and 0.53 for holes (root mean square), with the largest misses on wide gaps. Their differences between two substrates under one metal beat predicting none, though for electrons only narrowly without the gaps of over 5 eV, but those between two metals on one substrate didn't: they were 0.44 eV off against 0.38, though 70% of those measured at 0.2 eV or more had the right sign. The works were compared with those of 62 pairs, mostly from liquid drops on ceramics or glass and then raised by 28% (the median by which the solid metals' calculated surface energies exceed their liquids' measured surface tensions), and were 0.76 J/m² too high on average, most of all on nitrides, SiC and diamond, and their differences were worse than predicting none (1.04 against 0.54 J/m²). The dipole is unchecked. Where two metals' barriers were calculated to differ by 0.65 eV or more, the measured difference was typically a third of that, so a ranking of metals is the calculation's, and may not hold in real contacts. The 25 electron barriers that were calculated at 0.6 eV or less, with 1.5 eV or more for holes, were 0.5 eV too low on average. About a fifth of the library was added after this comparison: most of its magnets, ordered alloys and semimetals, every crystal of over 24 atoms, and those with Pr, Nd or a noble gas. Eleven electron barriers with those metals, seven of them Cr's, were then 0.77 eV off, or 0.43 without Cr on BN, which was 2.2 eV too low. Three more were stopped unfinished.", "properties": {"electron barrier": {"bar": "missed, with an error in a change of substrate of 0.63 eV, against a bar of 0.40 and 1.31 for predicting no change", "least_change_taken_as_resolved": "0.65 eV"}, "hole barrier": {"bar": "missed, with an error in a change of substrate of 0.80 eV, against a bar of 0.40 and 1.71 for predicting no change", "least_change_taken_as_resolved": "0.8 eV"}}, "failed": {"a barrier's change between two metals on one substrate": "an error of 0.44 eV, against a bar of 0.40 and 0.38 for predicting no change", "work of separation": "an error in a change of 1.04 J/m², against a bar of 0.45 and 0.54 for predicting no change"}}, "known_limit": "Against measurements of liquid metals on crystals with a gap, this method's works of separation did worse than predicting no change. They are those of ideal, clean faces, and can be many times the measured ones, above all on diamond, SiC and nitrides. Our DFT code often warns that a k-mesh, which is shifted off Γ, lacks the crystal's symmetry. For 107 bulk crystals with that warning, the HSE06 gaps were within 0.1 eV of VASP's. Its effect on the slabs is untested.", "warnings": ["Cr₃C₂ is taken to have no magnetic order, and so has no spin here, whether or not r²SCAN would give it a moment.", "Nothing tests how far the two crystals would react in time, or whether this interface could be grown. Other faces, endings or oxygen contents can give very different values."], "caution": "Some of these results are doubtful; see the notes after them.", "substrate": {"formula": "InSb", "space_group": "F-43m", "lattice_lengths_A": [6.528, 6.528, 6.528], "face": "(110)", "cells_in_the_ending": 1, "outer_planes_before_relaxing": "InSb, InSb at 2.3 Å", "on_the_relaxed_bare_face": "each element's outermost atom lies at a depth of 0.0 Å for Sb and 0.8 Å for In", "hse06_gap_eV": 0.09, "r2scan_rvv10_gap_without_spin_orbit_coupling_eV": 0.09, "spin_orbit_coupling_included": true, "bare_ionisation_energy_eV": 4.59, "bare_electron_affinity_eV": 4.5}, "film": {"formula": "Cr3C2", "space_group": "Pnma", "lattice_lengths_A": [5.432, 2.79, 11.383], "face": "(001)", "cells_in_the_ending": 1, "outer_planes_before_relaxing": "Cr, CrC at 0.4 Å, CrC at 1.8 Å, Cr at 2.2 Å", "on_the_relaxed_bare_face": "each element's outermost atom lies at a depth of 0.0 Å for Cr and 0.4 Å for C", "note": "The lattice lengths are the unstrained crystal's, and the bare levels the strained film's.", "bare_work_function_eV": 4.78}, "fit": "6 cells of Cr₃C₂(001) on 3 of InSb(110), with [010] along [1-1-2], in 90.4 Å² and 180 atoms; the film is strained by +4.1% and −4.5% in the plane and +0.1% along its normal", "values": {"electron_barrier_eV": -0.34, "hole_barrier_eV": 0.43, "work_of_separation_J_per_m2": 1.97, "shortest_distance_across_A": 2.43, "interface_dipole_eV": 0.61}, "standard_errors": {"electron_barrier_eV": 0.34, "hole_barrier_eV": 0.34, "interface_dipole_eV": 0.34}, "definitions": {"electron_barrier_eV": "The substrate's conduction edge less the Fermi level.", "hole_barrier_eV": "The Fermi level less the substrate's valence edge.", "work_of_separation_J_per_m2": "The energy to part the interface into two relaxed slabs, with the film still strained.", "shortest_distance_across_A": "The shortest distance between an atom of the substrate and one of the film.", "interface_dipole_eV": "How far joining raises the film's levels against the substrate's, from where a common vacuum level puts them.", "standard_errors": "Rough allowances for tied endings, a field in a slab, charge in r²SCAN's bands or a semimetal's gap on the k-mesh. They aren't statistical, and leave out the method's own error."}, "search": ["the learned potential PET-MAD, with D3's dispersion, relaxed 48 placings of 2 pairs of endings, and has a work of separation of 1.86 J/m² for this one", "InSb ends, before relaxing and in one cell of its face, in InSb, InSb at 2.3 Å", "Cr₃C₂ ends, before relaxing and in one cell of its face, in Cr, CrC at 0.4 Å, CrC at 1.8 Å, Cr at 2.2 Å"], "other_endings": ["in the same DFT with Cr₃C₂ ending in CrC, CrC at 0.9 Å, Cr at 2.3 Å, CrC at 2.7 Å, which ranks 0.95 J/m² behind: electron barrier −0.24 eV, hole barrier 0.32 eV, dipole −0.04 eV and work of separation 1.02 J/m², with a bare work function of 4.23 eV for Cr₃C₂ and C–In nearest across (its joined cell's furthest atom, of Sb, moved 0.63 Å; less sure, for charge in r²SCAN's own bands and a negative barrier)"], "bonding": "shortest distance across 2.43 Å (C–In, the film's atom first); contacts within 1.17 times their covalent radii and 0.7 Å of both atoms' shortest: C–In 1.1 per nm² at 2.43 Å, Cr–Sb 11.1 per nm² at 2.51–3.13 Å, Cr–In 8.9 per nm² at 2.64–2.89 Å", "structure": {"cell_A": [[4.616, 6.528, 0.0], [-9.231, 6.528, 0.0], [0.0, 0.0, 46.08]], "symbols": "In Sb In Sb In Sb In Sb In Sb In Sb In Sb In Sb In Sb In Sb In Sb In Sb In Sb In Sb In Sb In Sb In Sb In Sb In Sb In Sb In Sb In Sb In Sb In Sb In Sb In Sb In Sb In Sb In Sb In Sb C Cr Cr C Cr Cr C C Cr Cr C Cr Cr C Cr Cr C C Cr Cr C Cr Cr C Cr Cr C C Cr Cr C Cr Cr C Cr Cr C C Cr Cr C Cr Cr C Cr Cr C C Cr Cr C Cr Cr C Cr Cr C C Cr Cr C Cr Cr C Cr Cr C C Cr Cr C Cr Cr C Cr Cr C C Cr Cr C Cr Cr C Cr Cr C C Cr Cr C Cr Cr C Cr Cr C C Cr Cr C Cr Cr C Cr Cr C C Cr Cr C Cr Cr C Cr Cr C C Cr Cr", "substrate_atoms": 60, "positions_from_the_learned_potential_A": [[-2.31, 10.26, 7.35], [-4.62, 11.63, 6.54], [-4.61, 6.47, 9.04], [-2.3, 8.11, 9.13], [-2.31, 9.79, 11.41], [-4.62, 11.42, 11.41], [-4.62, 6.53, 13.71], [-2.31, 8.16, 13.71], [-2.31, 9.79, 16.02], [-4.62, 11.42, 16.02], [-4.62, 6.53, 18.33], [-2.31, 8.16, 18.33], [-2.31, 9.79, 20.64], [-4.62, 11.42, 20.64], [-4.62, 6.53, 22.94], [-2.31, 8.16, 22.94], [-2.22, 9.85, 25.18], [-4.66, 11.25, 25.08], [-3.89, 6.46, 27.74], [-2.41, 9.18, 27.93], [2.3, 3.73, 7.35], [0.0, 5.1, 6.54], [-4.61, 13.0, 9.04], [-6.92, 8.11, 9.13], [2.31, 3.26, 11.41], [-0.0, 4.9, 11.41], [0.0, 0.0, 13.71], [-6.92, 8.16, 13.71], [-6.92, 9.79, 16.02], [-0.0, 4.9, 16.02], [0.0, 0.0, 18.33], [-6.92, 8.16, 18.33], [2.31, 3.26, 20.64], [-0.0, 4.9, 20.64], [0.0, 0.0, 22.94], [-6.92, 8.16, 22.94], [-6.96, 9.64, 25.34], [-0.02, 4.81, 25.25], [-4.1, 12.13, 27.6], [-6.69, 7.86, 27.65], [-2.31, 3.73, 7.35], [-4.62, 5.1, 6.54], [0.01, 6.47, 9.04], [2.31, 8.11, 9.13], [-2.31, 3.26, 11.41], [-4.62, 4.9, 11.41], [0.0, 6.53, 13.71], [-2.31, 1.63, 13.71], [-2.31, 3.26, 16.02], [-4.62, 4.9, 16.02], [0.0, 6.53, 18.33], [2.31, 8.16, 18.33], [-2.31, 3.26, 20.64], [-4.62, 4.9, 20.64], [0.0, 6.53, 22.94], [-2.31, 1.63, 22.94], [-2.43, 3.31, 25.18], [-4.61, 5.06, 25.31], [-0.69, 6.01, 27.67], [-2.98, 2.21, 27.81], [-4.7, 7.69, 39.54], [-4.33, 5.8, 39.36], [-6.53, 7.36, 39.02], [-2.38, 6.06, 38.89], [-4.45, 7.52, 37.44], [-3.46, 5.18, 37.29], [-6.4, 7.27, 37.05], [-3.16, 6.61, 35.89], [-6.09, 8.68, 35.67], [-5.07, 6.33, 35.3], [-6.99, 7.69, 34.12], [-2.93, 6.46, 33.84], [-5.22, 8.06, 33.31], [-4.7, 6.07, 33.01], [-7.38, 7.96, 31.92], [-3.81, 7.08, 31.45], [-5.49, 8.25, 31.26], [-4.15, 5.69, 30.05], [-5.77, 6.84, 29.96], [-2.15, 5.8, 29.87], [-0.08, 4.43, 39.54], [0.29, 2.54, 39.36], [-1.91, 4.09, 39.02], [-7.0, 9.32, 38.89], [0.17, 4.26, 37.44], [1.16, 1.92, 37.29], [-1.79, 4.0, 37.05], [1.46, 3.35, 35.89], [-1.47, 5.41, 35.67], [-0.45, 3.06, 35.3], [-2.44, 4.47, 34.14], [1.72, 3.15, 33.89], [-0.68, 4.86, 33.35], [-0.15, 2.85, 33.2], [-2.78, 4.71, 31.91], [0.8, 3.79, 31.62], [-0.84, 4.95, 31.3], [0.57, 2.33, 30.37], [-1.16, 3.53, 29.95], [-6.83, 9.24, 29.86], [-3.16, 9.87, 39.54], [-2.79, 7.98, 39.36], [-4.99, 9.53, 39.02], [-0.85, 8.23, 38.89], [-2.91, 9.7, 37.44], [-1.92, 7.36, 37.29], [-4.86, 9.44, 37.05], [-1.62, 8.78, 35.89], [-4.55, 10.85, 35.67], [-3.53, 8.5, 35.3], [-5.46, 9.87, 34.12], [-1.4, 8.63, 33.84], [-3.68, 10.24, 33.31], [-3.18, 8.25, 33.05], [-5.86, 10.15, 31.96], [-2.26, 9.23, 31.46], [-3.93, 10.4, 31.26], [-2.35, 7.66, 30.33], [-4.34, 9.1, 29.84], [-0.58, 8.1, 29.63], [1.46, 6.61, 39.54], [1.83, 4.71, 39.36], [-0.37, 6.27, 39.02], [-5.46, 11.5, 38.89], [1.71, 6.43, 37.44], [2.7, 4.1, 37.29], [-0.25, 6.18, 37.05], [2.99, 5.52, 35.89], [0.07, 7.59, 35.67], [1.08, 5.24, 35.3], [-0.9, 6.64, 34.14], [3.27, 5.34, 33.89], [0.87, 7.03, 33.36], [1.4, 5.01, 33.2], [-1.22, 6.89, 31.88], [2.37, 5.96, 31.66], [0.69, 7.14, 31.31], [2.07, 4.55, 30.32], [0.46, 5.69, 30.08], [-5.29, 11.33, 29.91], [-6.24, 5.52, 39.54], [-1.25, 10.15, 39.36], [-3.45, 11.71, 39.02], [-3.92, 3.88, 38.89], [-5.99, 5.34, 37.44], [-0.38, 9.54, 37.29], [-3.33, 11.62, 37.05], [-4.7, 4.43, 35.89], [-7.62, 6.5, 35.67], [-1.99, 10.68, 35.3], [-3.92, 12.04, 34.12], [-4.48, 4.27, 33.84], [-6.75, 5.89, 33.31], [-1.64, 10.43, 33.04], [-4.3, 12.32, 31.91], [-5.35, 4.91, 31.45], [-7.04, 6.08, 31.22], [-0.92, 9.94, 30.24], [-2.71, 11.12, 29.93], [-3.65, 3.77, 29.83], [-1.62, 2.25, 39.54], [3.36, 6.89, 39.36], [1.17, 8.44, 39.02], [-8.54, 7.15, 38.89], [-1.37, 2.08, 37.44], [4.24, 6.27, 37.29], [1.29, 8.36, 37.05], [-0.08, 1.17, 35.89], [-3.01, 3.24, 35.67], [2.62, 7.42, 35.3], [0.64, 8.82, 34.14], [0.19, 0.98, 33.88], [-2.22, 2.68, 33.34], [2.93, 7.2, 33.21], [0.29, 9.06, 31.84], [-0.71, 1.63, 31.64], [-2.38, 2.79, 31.3], [3.7, 6.66, 30.41], [2.03, 7.81, 30.1], [-8.35, 7.05, 29.78]], "relaxed_positions_A": [[-2.31, 10.26, 7.35], [-4.62, 11.63, 6.54], [-4.61, 6.47, 9.04], [-2.3, 8.11, 9.13], [-2.31, 9.79, 11.41], [-4.62, 11.42, 11.41], [-4.62, 6.53, 13.71], [-2.31, 8.16, 13.71], [-2.31, 9.79, 16.02], [-4.62, 11.42, 16.02], [-4.62, 6.53, 18.33], [-2.31, 8.16, 18.33], [-2.31, 9.79, 20.64], [-4.62, 11.42, 20.64], [-4.62, 6.53, 22.94], [-2.31, 8.16, 22.94], [-2.2, 9.82, 25.22], [-4.64, 11.25, 25.07], [-3.87, 6.58, 27.75], [-2.37, 9.24, 28.0], [2.3, 3.73, 7.35], [0.0, 5.1, 6.54], [-4.61, 13.0, 9.04], [-6.92, 8.11, 9.13], [2.31, 3.26, 11.41], [0.0, 4.9, 11.41], [0.0, 0.0, 13.71], [-6.92, 8.16, 13.71], [-6.92, 9.79, 16.02], [0.0, 4.9, 16.02], [0.0, 0.0, 18.33], [-6.92, 8.16, 18.33], [2.31, 3.26, 20.64], [0.0, 4.9, 20.64], [0.0, 0.0, 22.94], [-6.92, 8.16, 22.94], [-6.96, 9.65, 25.35], [-0.02, 4.82, 25.25], [-4.05, 12.07, 27.61], [-6.71, 7.89, 27.64], [-2.31, 3.73, 7.35], [-4.62, 5.1, 6.54], [0.01, 6.47, 9.04], [2.31, 8.11, 9.13], [-2.31, 3.26, 11.41], [-4.62, 4.9, 11.41], [0.0, 6.53, 13.71], [-2.31, 1.63, 13.71], [-2.31, 3.26, 16.02], [-4.62, 4.9, 16.02], [0.0, 6.53, 18.33], [2.31, 8.16, 18.33], [-2.31, 3.26, 20.64], [-4.62, 4.9, 20.64], [0.0, 6.53, 22.94], [-2.31, 1.63, 22.94], [-2.44, 3.33, 25.18], [-4.61, 5.1, 25.34], [-0.69, 6.02, 27.66], [-3.01, 2.29, 27.81], [-4.68, 7.72, 39.55], [-4.31, 5.82, 39.36], [-6.5, 7.38, 39.02], [-2.36, 6.08, 38.89], [-4.43, 7.54, 37.44], [-3.43, 5.21, 37.29], [-6.38, 7.29, 37.05], [-3.14, 6.63, 35.89], [-6.06, 8.7, 35.67], [-5.05, 6.35, 35.3], [-7.0, 7.73, 34.13], [-2.95, 6.5, 33.85], [-5.22, 8.11, 33.31], [-4.7, 6.11, 33.0], [-7.35, 7.98, 31.88], [-3.78, 7.11, 31.46], [-5.46, 8.28, 31.25], [-4.13, 5.74, 30.02], [-5.77, 6.9, 29.91], [-2.12, 5.82, 29.88], [-0.06, 4.45, 39.55], [0.31, 2.56, 39.36], [-1.89, 4.11, 39.02], [-6.98, 9.35, 38.89], [0.19, 4.28, 37.44], [1.18, 1.94, 37.29], [-1.76, 4.03, 37.05], [1.48, 3.37, 35.89], [-1.45, 5.44, 35.67], [-0.43, 3.09, 35.3], [-2.46, 4.52, 34.15], [1.75, 3.17, 33.85], [-0.69, 4.89, 33.36], [-0.15, 2.89, 33.21], [-2.74, 4.72, 31.89], [0.81, 3.84, 31.66], [-0.82, 4.98, 31.31], [0.57, 2.37, 30.39], [-1.11, 3.53, 29.97], [-6.87, 9.28, 29.84], [-3.14, 9.89, 39.55], [-2.77, 8.0, 39.36], [-4.97, 9.55, 39.02], [-0.82, 8.26, 38.89], [-2.89, 9.72, 37.44], [-1.89, 7.38, 37.29], [-4.84, 9.47, 37.05], [-1.6, 8.81, 35.89], [-4.53, 10.88, 35.67], [-3.51, 8.53, 35.3], [-5.47, 9.91, 34.13], [-1.41, 8.67, 33.85], [-3.69, 10.28, 33.31], [-3.2, 8.31, 33.05], [-5.84, 10.17, 31.93], [-2.27, 9.25, 31.48], [-3.92, 10.43, 31.27], [-2.27, 7.66, 30.36], [-4.41, 9.19, 29.84], [-0.54, 8.11, 29.65], [1.48, 6.63, 39.55], [1.85, 4.74, 39.36], [-0.35, 6.29, 39.02], [-5.44, 11.52, 38.89], [1.73, 6.46, 37.44], [2.72, 4.12, 37.29], [-0.23, 6.2, 37.05], [3.02, 5.54, 35.89], [0.09, 7.61, 35.67], [1.11, 5.26, 35.3], [-0.91, 6.69, 34.13], [3.29, 5.36, 33.86], [0.86, 7.07, 33.37], [1.39, 5.05, 33.22], [-1.16, 6.87, 31.9], [2.37, 6.0, 31.69], [0.71, 7.17, 31.3], [2.11, 4.56, 30.34], [0.49, 5.69, 30.06], [-5.3, 11.39, 29.87], [-6.21, 5.54, 39.55], [-1.23, 10.18, 39.36], [-3.43, 11.73, 39.02], [-3.9, 3.91, 38.89], [-5.96, 5.37, 37.44], [-0.36, 9.56, 37.29], [-3.3, 11.64, 37.05], [-4.68, 4.46, 35.89], [-7.6, 6.53, 35.67], [-1.97, 10.7, 35.3], [-3.93, 12.09, 34.12], [-4.49, 4.32, 33.85], [-6.75, 5.93, 33.32], [-1.64, 10.47, 33.03], [-4.27, 12.34, 31.9], [-5.35, 4.93, 31.44], [-7.0, 6.11, 31.22], [-0.9, 9.93, 30.25], [-2.74, 11.18, 29.9], [-3.66, 3.8, 29.83], [-1.6, 2.28, 39.55], [3.39, 6.91, 39.36], [1.19, 8.47, 39.02], [-8.52, 7.17, 38.89], [-1.35, 2.1, 37.44], [4.26, 6.29, 37.29], [1.31, 8.38, 37.05], [-0.06, 1.19, 35.89], [-2.99, 3.26, 35.67], [2.65, 7.44, 35.3], [0.62, 8.87, 34.14], [0.22, 1.0, 33.85], [-2.24, 2.74, 33.35], [2.93, 7.25, 33.22], [0.34, 9.07, 31.83], [-0.73, 1.67, 31.66], [-2.37, 2.82, 31.29], [3.73, 6.68, 30.45], [2.06, 7.85, 30.08], [-8.33, 7.07, 29.82]], "largest_force_eV_per_A": 0.026}, "notes_on_the_results": {"warnings": ["r²SCAN inverts InSb's bands, at least with spin–orbit coupling, so its shifts are those of its p and s levels at Γ, which were told apart once beforehand. Its edges are less sure for that.", "The Fermi level has reached r²SCAN's own conduction band, whose carriers hold it back, so the barriers are less sure. The edges are read just behind the relaxed atoms.", "A negative barrier's size isn't reliable, since the edges were corrected after the charge had settled, and the k-mesh misses the band's extremum. It means that there is little or no barrier, and that the other is about the gap."]}, "run_times": ["structure search with the learned potential PET-MAD and D3 (180 atoms): 461 s on 16 vCPUs (AMD EPYC).", "r²SCAN+rVV10 potentials and edges of a bulk crystal in our DFT code (2 atoms): 5 s on 16 vCPUs (AMD EPYC).", "HSE06 band edges of a bulk crystal in our DFT code (2 atoms): 6 s on 16 vCPUs (AMD EPYC).", "r²SCAN+rVV10 relaxation of a slab in our DFT code, 5 runs (60 to 180 atoms): 30 to 1,659 s each on 16 vCPUs (AMD EPYC, Intel Xeon).", "r²SCAN+rVV10 single point of a slab in our DFT code, 5 runs (60 to 180 atoms): 48 to 1,347 s each on 16 vCPUs (AMD EPYC, Intel Xeon)."]}